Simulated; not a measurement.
{"formula": "Ca2MgPoO6", "space_group": "P2_1/c", "property": "effective masses", "method": {"name": "r²SCAN without spin–orbit coupling or phonons, as the bare bands' conductivity masses, averaged over each edge's carriers at 300 K", "program": "The DFT code and BoltzTraP2 26.3.1"}, "notes": ["A carrier's mass is the harmonic mean over directions.", "The distance to the next band is the least at one k-point, among the states within 0.1 eV of the edge.", "Spin–orbit coupling on its heavy atoms can change the masses markedly.", "Coordinates of k are in the reciprocal axes of the conventional cell.", "The remaining notes are on the crystal's structure and ground state.", "Nearly all the compounds of Po from which the hull is built are copies of like elements' compounds, so a missing competing phase is likelier than usual."], "caution": "Some of these results are doubtful; see the notes after them.", "values": {"electron_mass_mₑ": 0.79, "electron_masses_by_direction_mₑ": {"along b": 0.66, "at 3° from the normal to the ab plane": 0.83, "at 3° from a": 0.93}, "electron_density_of_states_mass_mₑ": 0.75, "effective_density_of_conduction_states_at_300_K_per_cm3": 1.6e+19, "conduction_bottom_at": "Γ", "distance_to_the_next_conduction_band_eV": 0.61, "hole_mass_mₑ": 6.1, "hole_masses_by_direction_mₑ": {"at 6° from c": 4.2, "at 6° from the normal to the bc plane": 7.0, "along b": 9.5}, "hole_density_of_states_mass_mₑ": 8.2, "effective_density_of_valence_states_at_300_K_per_cm3": 5.9e+20, "valence_top_at": "zone-boundary point k = (0.5, 0, 0)", "distance_to_the_next_valence_band_eV": 0.0}, "structure": {"cell": {"a": 5.521, "b": 5.699, "c": 9.601, "beta": 124.64}, "sites": [["Ca", "4e", 0.2322, 0.0551, 0.7477], ["Mg", "2a", 0, 0, 0], ["Po", "2d", 0.5, 0, 0.5], ["O", "4e", 0.1506, 0.1986, 0.4485], ["O", "4e", 0.2482, 0.7066, 0.4429], ["O", "4e", 0.3575, 0.0396, 0.2534]], "relaxed_in": "r²SCAN", "starting_structure": "a guess, made by putting other elements into another crystal's structure, with its cell estimated from like compounds, by learned potentials and a fit to DFT's volumes"}, "ground_state": {"method": "r²SCAN", "program": "dft", "energy_above_hull_meV_per_atom": 0, "magnetic_order": "none"}, "notes_on_the_results": {"notes": ["The remaining notes are on the crystal's structure and ground state.", "Spin–orbit coupling narrows the gap in r²SCAN little, if at all. In our tests on such compounds of Pb, Bi or Po, that gap was typically 20 to 30% narrower than HSE06's, which may itself be too wide."], "on_the_method": {"known_error": "We have no test on bands as narrow as its holes', whose masses depend strongly on the functional, and whose real carriers often hop as small polarons, while in our tests the electrons' masses of 12 semiconductors were 8% off HSE06's."}}, "run_times": {"this_property": ["r²SCAN single point with band energies, 5 runs (20 atoms, 36 k-points): from 14 s (bands at 257 k-points) to 46 s (bands at 320 k-points) on 16 vCPUs, summing to 2.1 min.", "BoltzTraP2, band interpolation and Boltzmann transport (20 atoms, 10 bands, 577 irreducible k-points): 8 s on 4 vCPUs (Intel Xeon).", "Together these used 34 vCPU-minutes."]}}